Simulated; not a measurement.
{"series": "The ideal strength of B2 NiAl in shear on (1 1 0) along [0 0 1], by pressure", "what_changes": "the hydrostatic pressure", "about": "These values are gathered from the members' own records, and the series may have further members that aren't given here. A pair of members is compared in the methods that have both. The methods disagree on it if two put it in opposite orders, each by more than any stated margin, and it's otherwise too close to tell if one is within that margin. Signs are counted likewise. A percentage is null where the mean size is within the margin. Agreement between methods doesn't show that they're right.", "quantities": [{"quantity": "the peak stress, in GPa", "methods_and_checks": [{"for": ["-2 GPa", "4 GPa", "8 GPa"], "about": "The ideal strength is the first peak of the true stress against the engineering strain, along a path that keeps the cell's periodicity and the symmetry that the load leaves. It is an upper bound for a crystal with no defects, and real ones usually fail far below it. Each functional followed its own path in VASP 6.6.1 (a patched build). Values of this sort haven't been checked against measurements."}, {"for": ["0 GPa"], "about": "The ideal strength is the first peak of the true stress against the engineering strain, along a path that keeps the cell's periodicity and the symmetry that the load leaves. It is an upper bound for a crystal with no defects, and real ones usually fail far below it. Each functional followed its own path in VASP 6.6.1 (a patched build). On the cases calculated so far, the main method missed its check against published measurements, most of them taken from abstracts or at second hand: a crystal's lowest limit in shear differed from the stress at an indenter's first pop-in by 38% (1.9 GPa) at the median of 22 crystals, and was the higher in 12, and the order was right in 83% of the pairs whose measurements differ by over 30%."}], "members": [{"member": "-2 GPa", "note": "In r²SCAN the path becomes unstable at about 18.8% strain and 17.1 GPa, which is 96% of its highest stress, by a soft phonon at q = (0.5, 0.5, 0). Beyond that the crystal would leave this path. It may fail there, or turn into a less symmetric form that carries more, which wasn't followed.", "r2SCAN": 17.9, "PBEsol": 16.2, "RPBE": 13.9}, {"member": "0 GPa", "note": "In r²SCAN the path becomes unstable at about 18.9% strain and 17.9 GPa, which is 96% of its highest stress, by a soft phonon at q = (0.5, 0.5, 0). Beyond that the crystal would leave this path. It may fail there, or turn into a less symmetric form that carries more, which wasn't followed.", "r2SCAN": 18.7, "PBEsol": 17.0, "RPBE": 14.7}, {"member": "4 GPa", "note": "In r²SCAN the path becomes unstable at about 19.1% strain and 19.3 GPa, which is 95% of its highest stress, by a soft phonon at q = (0.5, 0.5, 0). Beyond that the crystal would leave this path. It may fail there, or turn into a less symmetric form that carries more, which wasn't followed.", "r2SCAN": 20.2, "PBEsol": 18.5, "RPBE": 16.3}, {"member": "8 GPa", "note": "In r²SCAN the path becomes unstable at about 19.1% strain and 20.6 GPa, which is 95% of its highest stress, by a long elastic wave that runs along about (-0.1, 0, 1) in x, y and z and moves the atoms along (0, -1, 0). Beyond that the crystal would leave this path. It may fail there, or turn into a less symmetric form that carries more, which wasn't followed.", "r2SCAN": 21.6, "PBEsol": 19.9, "RPBE": 17.7}], "agreement": {"margin": 0.2, "all methods": {"on_each_member's_sign": {"agree": 4, "disagree": 0}, "on_each_pair's_order": {"agree": 6, "disagree": 0}}, "PBEsol against r2SCAN": {"on_each_member's_sign": {"agree": 4, "disagree": 0}, "on_each_pair's_order": {"agree": 6, "disagree": 0}, "mean_difference": -1.7, "mean_absolute_difference_as_percent_of_the_mean_size": 8.7, "mean_absolute_difference_in_changes_between_members_as_percent_of_their_mean_size": 0.0}, "RPBE against r2SCAN": {"on_each_member's_sign": {"agree": 4, "disagree": 0}, "on_each_pair's_order": {"agree": 6, "disagree": 0}, "mean_difference": -3.95, "mean_absolute_difference_as_percent_of_the_mean_size": 20.2, "mean_absolute_difference_in_changes_between_members_as_percent_of_their_mean_size": 3.2}}}, {"quantity": "the strain at the peak, in per cent", "methods_and_checks": [{"for": ["-2 GPa", "4 GPa", "8 GPa"], "about": "The ideal strength is the first peak of the true stress against the engineering strain, along a path that keeps the cell's periodicity and the symmetry that the load leaves. It is an upper bound for a crystal with no defects, and real ones usually fail far below it. Each functional followed its own path in VASP 6.6.1 (a patched build). Values of this sort haven't been checked against measurements."}, {"for": ["0 GPa"], "about": "The ideal strength is the first peak of the true stress against the engineering strain, along a path that keeps the cell's periodicity and the symmetry that the load leaves. It is an upper bound for a crystal with no defects, and real ones usually fail far below it. Each functional followed its own path in VASP 6.6.1 (a patched build). On the cases calculated so far, the main method missed its check against published measurements, most of them taken from abstracts or at second hand: a crystal's lowest limit in shear differed from the stress at an indenter's first pop-in by 38% (1.9 GPa) at the median of 22 crystals, and was the higher in 12, and the order was right in 83% of the pairs whose measurements differ by over 30%."}], "members": [{"member": "-2 GPa", "note": "In r²SCAN the path becomes unstable at about 18.8% strain and 17.1 GPa, which is 96% of its highest stress, by a soft phonon at q = (0.5, 0.5, 0). Beyond that the crystal would leave this path. It may fail there, or turn into a less symmetric form that carries more, which wasn't followed.", "r2SCAN": 24.5, "PBEsol": 24.5, "RPBE": 24.5}, {"member": "0 GPa", "note": "In r²SCAN the path becomes unstable at about 18.9% strain and 17.9 GPa, which is 96% of its highest stress, by a soft phonon at q = (0.5, 0.5, 0). Beyond that the crystal would leave this path. It may fail there, or turn into a less symmetric form that carries more, which wasn't followed.", "r2SCAN": 24.5, "PBEsol": 24.5, "RPBE": 24.5}, {"member": "4 GPa", "note": "In r²SCAN the path becomes unstable at about 19.1% strain and 19.3 GPa, which is 95% of its highest stress, by a soft phonon at q = (0.5, 0.5, 0). Beyond that the crystal would leave this path. It may fail there, or turn into a less symmetric form that carries more, which wasn't followed.", "r2SCAN": 24.5, "PBEsol": 24.5, "RPBE": 24.5}, {"member": "8 GPa", "note": "In r²SCAN the path becomes unstable at about 19.1% strain and 20.6 GPa, which is 95% of its highest stress, by a long elastic wave that runs along about (-0.1, 0, 1) in x, y and z and moves the atoms along (0, -1, 0). Beyond that the crystal would leave this path. It may fail there, or turn into a less symmetric form that carries more, which wasn't followed.", "r2SCAN": 24.5, "PBEsol": 24.5, "RPBE": 24.5}], "agreement": {"margin": 2.0, "all methods": {"on_each_member's_sign": {"agree": 4, "disagree": 0}, "on_each_pair's_order": {"agree": 0, "disagree": 0, "too_close_to_tell": 6}}, "PBEsol against r2SCAN": {"on_each_member's_sign": {"agree": 4, "disagree": 0}, "on_each_pair's_order": {"agree": 0, "disagree": 0, "too_close_to_tell": 6}, "mean_difference": 0.0, "mean_absolute_difference_as_percent_of_the_mean_size": 0.0, "mean_absolute_difference_in_changes_between_members_as_percent_of_their_mean_size": null}, "RPBE against r2SCAN": {"on_each_member's_sign": {"agree": 4, "disagree": 0}, "on_each_pair's_order": {"agree": 0, "disagree": 0, "too_close_to_tell": 6}, "mean_difference": 0.0, "mean_absolute_difference_as_percent_of_the_mean_size": 0.0, "mean_absolute_difference_in_changes_between_members_as_percent_of_their_mean_size": null}}}]}